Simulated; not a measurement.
{"property": "local vibrational modes of a defect", "host": "monoclinic HfO₂", "formula": "HfO2", "defect": "Mg on a site of Hf paired with Si on a site of Hf", "symbol": "Mg_Hf–Si_Hf", "charge": "-2", "space_group_of_the_host": "P2_1/c", "series": ["Local modes of Si on a site of Hf paired with another defect, in monoclinic HfO₂", "Local modes of Mg_Hf–Si_Hf in monoclinic HfO₂, by charge", "Local modes of Mg_Hf–Si_Hf(-2) across hosts"], "method": "Every value is calculated by DFT, and not measured, in the plane-wave PAW program VASP 6.6.1, and is in the meta-GGA r²SCAN unless it's under another method's name. The cell has 96 sites, on the lattice of r²SCAN in our DFT code, with one mean-value k-point, a cutoff of 500 eV and the PAW files Hf_sv_GW, Mg, O_GW_new and Si. Its charge has a uniform background, and its forces no correction for that. Each run began with a rough one in PBEsol, from neutral atoms, whose mismatch in charge can set off a BRMIX warning there. The form and spin that it starts from were the lowest at this charge in HSE06, in a search of many sites, shapes and spins in our DFT code, on an earlier build, in which this charge is stable for some Fermi levels. That leaves out states whose carrier spreads into the host's bands. Such a search misses a lower form in about 4% of cases. r²SCAN relaxed that start, and moved the light atom (Si#1) by ±0.02 Å along three axes. The other force constants began as the perfect supercell's in r²SCAN, with guessed springs for new bonds. Those that a local mode needs were then calculated, by further moves along it, until at least 95% of it lay along calculated moves. That analysis is by our own code. To compare methods, the screened hybrid HSE06 and the GGAs PBEsol and RPBE were each set to relax the defect in that cell, and to move it there along the highest of those modes, up to three (only the highest of a degenerate set), allowing for a small change in their shape. As a check, r²SCAN did the same in a larger cell, of 144 sites. All keep that one lattice. Each method's own would change its values. There is no dispersion term, spin–orbit coupling, temperature or zero-point expansion of the lattice.", "lab_check": "For modes of heavier atoms, r²SCAN passed a check against 45 measured lines in semiconductors, with none in an oxide. It found no mode for one. Its harmonic values of the rest were 2.0% off on average and 9% at worst, and its changes between defects in one host were 8% off, with the right sign in 269 of the 270 that were over 3%. HSE06 was about 2% off, and PBEsol and RPBE 3 to 4% too low. Over both H and heavier atoms, 45 isotope shifts were 4.6% off. Most of the measured lines were read in abstracts, reviews and tables, and no mode in a gap of the host's bands was among them.", "known_error": "In 95 defects in oxides, nitrides and other crystals with wide gaps, a cell of about twice this size changed local modes by 0.5% on average and 2.6% at most, but for one that relaxed otherwise. A 2×2×2 k-mesh changed those of about 120 defects by 0.2% on average and 3% at most. Harder PAW files at 950 eV changed 115 defects' modes by 0.5% on average and 7% at most. Moving every atom changed three defects' by at most 0.2%. A mode near a band's edge can count as local in one cell and not in another, and one can be missed if it's weakly localised, above all in a gap, or if it lies mostly on a displaced neighbour. Under 1,000 cm⁻¹ HSE06's values, which come from its forces, are now and then rough. ", "definitions": "A local mode here lies outside the perfect crystal's phonon bands (over 1% above their top, or in a gap and 2.5% clear of them), and has at least 30% of its kinetic energy on the light atoms and their neighbours. The defect's other atoms may have modes of their own, which are given apart, and only where they were calculated and lie over 2% above the bands. The point group is that of the atoms within about 3 Å of the defect, to 0.05 Å. Modes that it makes degenerate are given as one, at their mean, since the cell's shape and its k-points can split them, and can lower the point group too. Wavenumbers are harmonic unless they're called anharmonic, and are for each element's commonest isotope. Whether a mode shows in infrared absorption or Raman scattering isn't calculated. A light atom's force constants and own wavenumbers are with every other atom held, along its three principal axes, and aren't lines of a spectrum. Its quartiles are those of the wavenumbers among which its kinetic energy along that axis is shared once all atoms move. Inside the host's bands these are rough, since they rest mostly on the perfect crystal's force constants, and are no sharp lines. A small v is a vacancy.", "structure_in_r²SCAN": {"shape": "One Mg lies on a 7-fold site of Hf, with 6 O at 1.98 to 2.16 Å. One Si lies 0.73 Å from a 7-fold site of Hf, with 4 O at 1.64 to 1.69 Å. Those two atoms are 3.11 Å apart.", "point_group": "C1", "atoms_Å": {"Si#1": "0.000 0.000 0.000", "O#2": "0.434 -0.395 1.530", "O#3": "0.651 -1.083 -1.068", "O#4": "-1.633 -0.365 0.166", "O#5": "1.069 1.307 -0.126", "Mg#6": "-0.761 -1.886 2.350"}, "largest_force_left_eV/Å": 0.009}, "electrons_in_r²SCAN": {"net_spin_μB": 0, "least_gap_within_one_spin_at_the_k_point_eV": 4.72, "energies_of_other_net_spins_above_it_unrelaxed_eV": {"2 μB": 4.75}}, "top_of_the_host's_phonon_bands_in_r²SCAN": "820 cm⁻¹, from the force constants of a perfect cell of 144 sites. Those lack the long-range field of the longest longitudinal optical waves, which may lie higher, or in a gap. Without that field a gap among the optical bands can also close, and a mode in it then isn't listed.", "local_modes": [{"r²SCAN_wavenumber_cm⁻¹": 910, "degeneracy": 1, "lies": "11% above the host's phonon bands", "motion": "It mainly stretches O#2–Si#1.", "shares_of_its_kinetic_energy": {"O#2": 0.48, "Si#1": 0.36, "O#3": 0.1}, "moves_for_a_longest_of_1": {"Si#1": "-0.08 -0.08 -0.64", "O#2": "0.24 -0.29 0.93", "O#3": "-0.15 0.29 0.31", "O#4": "-0.06 0.00 0.01", "O#5": "0.08 0.10 0.00"}, "changes_of_bonds_with_those_moves": {"Si#1–O#2": 1.6, "Si#1–O#3": -0.88, "Si#1–O#5": 0.19}, "isotopes_in_r²SCAN": [{"change": "³⁰Si in place of ²⁸Si at Si#1", "wavenumber_cm⁻¹": 899, "shift_cm⁻¹": -10.6}, {"change": "¹⁸O in place of ¹⁶O at O#2", "wavenumber_cm⁻¹": 891, "shift_cm⁻¹": -18.6}], "by_method_cm⁻¹": {"r²SCAN": 910, "HSE06": 923, "PBEsol": 880, "RPBE": 874, "r²SCAN in the larger cell": 911}, "methods'_range_as_%_of_their_mean": 5.5}, {"r²SCAN_wavenumber_cm⁻¹": 866, "degeneracy": 1, "lies": "6% above the host's phonon bands, but so near them that the longest longitudinal optical waves, which the cell lacks, may reach it", "motion": "It mainly stretches O#3–Si#1.", "shares_of_its_kinetic_energy": {"O#3": 0.54, "Si#1": 0.16, "O#2": 0.16, "O#5": 0.05}, "moves_for_a_longest_of_1": {"Si#1": "-0.33 0.23 0.09", "O#2": "0.16 -0.15 0.50", "O#3": "0.40 -0.66 -0.63", "O#5": "0.20 0.25 -0.04"}, "changes_of_bonds_with_those_moves": {"Si#1–O#2": 0.6, "Si#1–O#3": 1.34, "Si#1–O#4": -0.28, "Si#1–O#5": 0.36}, "isotopes_in_r²SCAN": [{"change": "³⁰Si in place of ²⁸Si at Si#1", "wavenumber_cm⁻¹": 861, "shift_cm⁻¹": -4.4}, {"change": "¹⁸O in place of ¹⁶O at O#3", "wavenumber_cm⁻¹": 840, "shift_cm⁻¹": -25.4}], "by_method_cm⁻¹": {"r²SCAN": 866, "HSE06": 877, "PBEsol": 833, "RPBE": 832, "r²SCAN in the larger cell": 861}, "methods'_range_as_%_of_their_mean": 5.3}], "light_atoms_in_r²SCAN": [{"atom": "Si#1", "neighbours_Å": {"O#2": 1.639, "O#3": 1.654, "O#4": 1.681, "O#5": 1.693}, "principal_axes": [{"axis": "-0.43 -0.37 -0.83", "force_constant_eV/Å²": 43.2, "own_wavenumber_cm⁻¹": 648, "quartiles_cm⁻¹": [360, 550, 910]}, {"axis": "0.82 0.23 -0.52", "force_constant_eV/Å²": 39.5, "own_wavenumber_cm⁻¹": 620, "quartiles_cm⁻¹": [340, 600, 830]}, {"axis": "0.38 -0.90 0.20", "force_constant_eV/Å²": 27.7, "own_wavenumber_cm⁻¹": 519, "quartiles_cm⁻¹": [210, 390, 720]}]}], "bonds_by_method_Å": {"mean from Si#1 to O#2, O#3, O#4 and O#5": {"r²SCAN": 1.667, "HSE06": 1.661, "PBEsol": 1.681, "RPBE": 1.684, "r²SCAN in the larger cell": 1.67}}, "host_crystal": {"primitive_cell_Å": ["5.1136 0.0000 -0.0068", "0.0000 5.1816 0.0000", "-0.8647 0.0000 5.2237"], "supercell_matrices": {"96 sites": [[0, 0, -2], [2, 0, 1], [-1, -2, 0]]}}, "run_times": ["r²SCAN relaxation, force constants and local modes, in VASP, in the small cell (96 atoms): 10,985 s on 16 vCPUs (AMD EPYC).", "HSE06 relaxation and displacements, in VASP, in the small cell (96 atoms): 7,139 s on 32 vCPUs (AMD EPYC).", "PBEsol relaxation and displacements, in VASP, in the small cell (96 atoms): 2,616 s on 16 vCPUs (AMD EPYC).", "RPBE relaxation and displacements, in VASP, in the small cell (96 atoms): 1,386 s on 16 vCPUs (AMD EPYC).", "r²SCAN relaxation and displacements, in VASP, in the main cell (144 atoms): 3,066 s on 32 vCPUs (Intel Xeon).", "r²SCAN single point at another spin, in VASP, in the small cell (96 atoms): 299 s on 32 vCPUs (AMD EPYC)."]}